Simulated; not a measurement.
{"formula": "TlSr3RhO6", "space_group": "R-3c", "property": "Bader charges", "method": {"name": "r²SCAN, with Bader's analysis of the density", "program": "our DFT code", "known_error": "In our tests on over 100 crystals, our DFT code's and VASP's mean charges of an element differed by 0.01 e in the median, and by about 0.3 e at most, in perchlorates, where our DFT code's match a calculation with all the electrons."}, "notes": ["A Bader charge is not an oxidation state: in a salt it's usually smaller, and in an alloy it also counts how the atoms share the space.", "Our own script averages the atoms' charges, and gives any maximum of the density on a bond between two like atoms of a non-metal or metalloid to those atoms.", "The values leave out spin–orbit coupling."], "caution": "The crystal's structure or ground state is in some doubt; see the notes after the results.", "values": {"mean_charges_e": {"Tl": 1.33, "Sr": 1.6, "Rh": 1.26, "O": -1.23}, "mean_basin_volumes_Å3": {"Tl": 18.0, "Sr": 16.1, "Rh": 11.2, "O": 13.3}}, "structure": {"cell": {"a": 9.594, "c": 11.82}, "sites": [["Tl", "6a", 0, 0, 0.25], ["Sr", "18e", 0.3675, 0, 0.25], ["Rh", "6b", 0, 0, 0], ["O", "36f", 0.0206, 0.1774, 0.3917]], "relaxed_in": "r²SCAN", "starting_structure": "a guess, made by putting other elements into another crystal's structure, and relaxing or resizing it with learned potentials"}, "ground_state": {"method": "r²SCAN", "program": "our DFT code", "energy_above_hull_meV_per_atom": 0, "magnetic_order": "none"}, "notes_on_the_results": {"notes": ["The remaining notes are on the crystal's structure and ground state.", "In our tests on compounds of Rh, Ir, Pd, Pt or Au with oxygen or a halogen, so narrow a gap in r²SCAN was typically 45 to 65% narrower than HSE06's, which may itself be too wide."]}, "run_times": {"this_property": ["Our DFT code, r²SCAN single point with Bader charges (22 atoms, 128 k-points): 41 s on 4 vCPUs (Intel Xeon)."]}}